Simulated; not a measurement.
{"reaction": "IrH(CO)4 + Cl → Ir(CO)4 + HCl", "what": "Abstraction in the gas: Cl takes H from Ir.", "about": "One reaction of two uncharged molecules in the gas. The first is a precursor for atomic layer or chemical vapour deposition, a fragment of one or the product of its earlier exchanges, and the other a co-reactant, etchant, by-product or radical that it may meet. Such reactions run where doses overlap, and are only analogues of those on a surface. The reaction was listed by rule, so the same pair may react faster in another way, and its molecules may never have been made. Each is taken as a monomer, though some, such as BH3 and many of Al's, dimerise. Formulas show which atoms are joined, and no multiple bonds.", "method": {"program": "PySCF 2.15.1, in Gaussian basis sets with density fitting. Elements beyond Kr have scalar-relativistic core potentials, and lighter ones no relativity.", "search": "The learned potential OrbMol-v2 searched each molecule's shapes, conformers and spins. It sought the path from random guesses with the bonds half made, and by drawing the free molecules together, and followed each saddle down on both sides. Isomers of one complex are taken to interconvert freely.", "structures": "The lowest few forms of each molecule and the lowest path's saddles were relaxed in ωB97X-D3(BJ), in def2-TZVP with def2-SVP on C and H. So were that path's intermediates, and the reactants' complex and the deepest one where the potential binds them by over 34 kJ/mol, in one whole spin. That functional also gave the harmonic vibrations (by finite differences), the dipoles, the Mayer bond orders and the Hirshfeld charges, whose free atoms are spherical, spin-restricted Hartree–Fock ones.", "energies": "Single points on those structures in def2-TZVPD, with no counterpoise correction. ωB97M-V is the main method, and each molecule has the spin that is lowest in it. Open shells are unrestricted, and so is a singlet saddle, pair's complex or molecule with a partly filled d shell, where ωB97X-D3(BJ) finds that lower. Those states were tested for stability only in that functional, from which the others start. The d⁰ molecules of Cr, Ru and Os were tested too, unless a doubt says otherwise, but are taken as open shells only where all four functionals prefer that by 8 kJ/mol or more, since exact exchange favours it. Other singlet molecules are restricted and untested. r²SCAN has no exact exchange, and usually puts barriers too low. Spin–orbit coupling is left out, but for the levels of free O, OH and halogen atoms, which are from separate first-order PBE0 runs in our DFT code.", "CCSD(T)": "On restricted Hartree–Fock orbitals with a frozen core, in def2-TZVPP, plus MP2's change on going to def2-QZVPP. It isn't extrapolated to a complete basis. Transition metals' outer s and p shells, and the d shells of Ga to Br and In to I, are correlated in these valence bases with no counterpoise correction, which overbinds their saddles and complexes (by up to 26 kJ/mol, or 39%, in a few tests in MP2).", "thermal_terms": "Ideal gases at 1 bar, of rigid rotors with unscaled harmonic vibrations, each in one conformer. The entropy of modes under about 100 cm⁻¹ is damped by Grimme's formula. All the methods share these terms.", "rates": "Transition-state theory from the free reactants over each saddle, with Eckart's tunnelling. That is in series with their meeting, as hard spheres 5 Å across, and with the products' parting, by detailed balance with such a meeting (or for a single product, with its falling apart at kT/h). They're forward rates, in the limit of high pressure, with any complex in a steady state. An error of 10 kJ/mol changes one eightfold at 300 °C. The shared entropies' error can be tenfold too, and isn't in the spread."}, "known_errors": ["Against measurements on small molecules, ωB97M-V missed three of our five marks. Its reaction enthalpies are off by 7 kJ/mol on average (8%) in 27 cases with no transition metal, which passed, and by 20 (24%) in 14 with one, which missed. Its 16 rates of abstraction are off threefold on average, which passed. Its 12 other rates are off twentyfold, and their changes between like cases by 106%, which missed. The worst are its only two of transition metals: Ti(NMe2)4 with NH3 is ten million times too slow, for no known reason, and Fe(CO)4 with H2, which changes spin, 20,000 times too fast. Its 20 activation energies are off by 7 kJ/mol (42%), which missed. In that order CCSD(T), which lacks that Ti case, is off by 6%, 16%, elevenfold, eightfold and 21%. Four more cases have no calculated rate. Nearly all the rates are of silanes and germanes, and none is of Mo, W, Ru, Rh or Ir, nor of an exchange between centres, a silylation, an addition to an oxo or a transfer of O.", "In 47 random cases with a rate, most of them small, a separate search from other random starts gave one over ten times higher in 1 (2%), by 300,000 times, and over ten times lower in 2.", "DFT refines only the potential's lowest saddle for a stage, unless that fails. "], "molecules": {"IrH(CO)4": {"spin": "singlet", "reacting_bonds": ["Ir–H 1.62 Å, order 0.76"], "charges_e": ["Ir -0.02"], "dipole_D": 0.79, "symmetry_number": 3}, "Cl": {"spin": "doublet", "dipole_D": 0.0, "symmetry_number": 1}, "Ir(CO)4": {"spin": "doublet", "charges_e": ["Ir -0.04"], "dipole_D": 0.0, "symmetry_number": 4}, "HCl": {"spin": "singlet", "reacting_bonds": ["Cl–H 1.28 Å, order 0.99"], "charges_e": ["Cl -0.13"], "dipole_D": 1.26, "symmetry_number": 1}}, "reaction_enthalpy_at_298_K_kJ_mol": {"ωB97M-V": -118.5, "PW6B95-D3(BJ)": -135.2, "PBE0-D3(BJ)": -131.6, "r²SCAN-D4": -135.1, "CCSD(T)": -115.8, "range": "19.4 kJ/mol, 15% of their mean size", "signs": "agree"}, "of_which_zero_point_kJ_mol": -4.9, "reaction_entropy_at_298_K_J_mol_K": 21.0, "ωB97M-V_reaction_free_energy_at_1_bar_kJ_mol": {"100 °C": -126.4, "200 °C": -128.4, "300 °C": -130.3, "400 °C": -132.1}, "paths": [{"whole_spin": "doublet", "tries": 264, "path": "The lowest found. A lower one may exist.", "stages": [{"saddle_between": "the reactants' complex and the products' complex, by descents in DFT", "imaginary_mode_cm-1": "660i", "enthalpy_over_the_free_reactants_at_298_K_kJ_mol": {"ωB97M-V": -44.4, "PW6B95-D3(BJ)": -55.4, "PBE0-D3(BJ)": -57.5, "r²SCAN-D4": -67.6, "CCSD(T)": -37.6, "range": "30.0 kJ/mol, 57% of their mean size", "signs": "agree"}, "of_which_zero_point_kJ_mol": -6.1, "entropy_at_298_K_J_mol_K": -105.4, "parting": ["Ir–H 1.68 Å, order 0.53"], "forming": ["Cl–H 1.82 Å, order 0.29"], "other_bonds_between_the_two": ["Ir–Cl 3.00 Å, order 0.25"], "charge_on_the_first_reactants_atoms_e": 0.3, "spin_on_them": 0.56, "structure_Å": "Ir 0.00 0.00 0.00; C -1.51 -1.21 -0.27; O -2.38 -1.93 -0.40; C 0.15 0.46 -1.93; O 0.20 0.74 -3.03; C 1.37 -1.27 0.55; O 2.18 -2.01 0.86; C 0.81 1.68 0.58; O 1.30 2.64 0.96; H -0.65 0.06 1.55; Cl -2.09 1.13 1.83"}], "lowest_complexes_found": [{"what": "the reactants' complex", "enthalpy_over_the_free_reactants_at_298_K_kJ_mol": {"ωB97M-V": -93.3, "PW6B95-D3(BJ)": -95.5, "PBE0-D3(BJ)": -92.0, "r²SCAN-D4": -97.0, "range": "5.0 kJ/mol, 5% of their mean size", "signs": "agree"}, "entropy_at_298_K_J_mol_K": -101.3, "parting": ["Ir–H 1.61 Å, order 0.78"], "forming": ["Cl–H 2.96 Å, order 0.00"], "other_bonds_between_the_two": ["Ir–Cl 2.47 Å, order 0.62"], "charge_on_the_first_reactants_atoms_e": 0.37, "spin_on_them": 0.88}]}], "rates": {"°C": [100, 200, 300, 400], "log10_rate_constant_cm3_per_molecule_and_s": {"ωB97M-V": [-9.4, -9.4, -9.3, -9.3], "PW6B95-D3(BJ)": [-9.4, -9.4, -9.3, -9.3], "PBE0-D3(BJ)": [-9.4, -9.4, -9.3, -9.3], "r²SCAN-D4": [-9.4, -9.4, -9.3, -9.3], "CCSD(T)": [-9.4, -9.4, -9.4, -9.4], "range": [0.0, 0.0, 0.1, 0.1]}, "ωB97M-V_log10_chance_per_collision": [0.0, 0.0, 0.0, 0.0], "ωB97M-V_limited_at_300_°C_by": "the reactants' meeting, so this is only a ceiling, and the need to line up can make the real rate far lower", "ωB97M-V_tunnelling_factor_at_the_highest_saddle": [1.0, 1.0, 1.0, 1.0]}, "doubts": ["An open 5d shell has strong spin–orbit coupling, which is left out, and can move these energies by tens of kJ/mol.", "Some of these results are doubtful; see the notes after them."], "notes_on_the_results": {"doubts": ["Its highest saddle lies below the free reactants in electronic energy, where transition-state theory overstates the rate. No barrier was sought on the way into the complex before it."]}, "run_times": ["search over shapes, conformers and spins, with the learned potential OrbMol-v2, 3 runs (2 to 10 atoms): 10 to 35 s each on 4 vCPUs (AMD EPYC).", "ωB97X-D3(BJ) relaxations and vibrations, and single points in four functionals, in PySCF, 2 runs (9 to 10 atoms): 663 to 1,045 s each on 8 vCPUs (AMD EPYC).", "ωB97X-D3(BJ) relaxations and vibrations, and single points in four functionals, in PySCF, 2 runs (1 to 2 atoms): 4 to 8 s each on 4 vCPUs (AMD EPYC).", "search for a reaction's path, with the learned potential OrbMol-v2, 2 runs (11 atoms): 382 to 577 s each on 16 vCPUs (AMD EPYC).", "ωB97X-D3(BJ) saddle search and vibrations, and single points in four functionals, in PySCF (11 atoms): 3,035 s on 8 vCPUs (AMD EPYC).", "ωB97X-D3(BJ) relaxation of a complex, its vibrations, and single points in four functionals, in PySCF (11 atoms): 1,607 s on 8 vCPUs (AMD EPYC).", "CCSD(T) in PySCF, with no result as it passed its time limit: 24,004 s on 32 vCPUs (AMD EPYC).", "CCSD(T) in a triple-zeta basis, and MP2 in that and a quadruple-zeta one, in PySCF (11 atoms): 12,798 s on 60 vCPUs (Intel Xeon).", "CCSD(T) in a triple-zeta basis, and MP2 in that and a quadruple-zeta one, in PySCF (10 atoms): 3,558 s on 16 vCPUs (AMD EPYC).", "CCSD(T) in a triple-zeta basis, and MP2 in that and a quadruple-zeta one, in PySCF, 2 runs (1 to 2 atoms): 4 s each on 4 vCPUs (AMD EPYC).", "CCSD(T) in a triple-zeta basis, and MP2 in that and a quadruple-zeta one, in PySCF (9 atoms): 9,519 s on 32 vCPUs (AMD EPYC)."]}